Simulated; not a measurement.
{"title": "As (adatom) + Ge (top layer) → As (top layer) + Ge (adatom), on Ge(001)-2×1", "sort": "incorporation of an adatom", "process": "epitaxy on Ge from the vapour, or its doping, pretreatment or contamination", "equation": "As (adatom) + Ge (top layer) → As (top layer) + Ge (adatom)", "surface": "Ge(001)-2×1: rows of dimers, eight to a cell. It is clean.", "series": [{"series": "incorporation of an adatom, as the crystal changes (dopant: As; face: (001)-2×1; cover: none)", "what_changes": "the crystal", "here": "Ge"}, {"series": "incorporation of an adatom, as the dopant changes (crystal: Ge; face: (001)-2×1; cover: none)", "what_changes": "the dopant", "here": "As"}], "method": {"slab": "The slab has 7 atomic layers, and was built at the bulk's r²SCAN+rVV10 lattice constants. Its lowest two layers are held, as is the underside's ending of H. The top's reconstruction and cover were chosen, and weren't tested against others. For this record DFT relaxed all but the 64 held atoms of the slab's 145 (Ge₁₁₂AsH₃₂), in a periodic cell of 16.00 by 16.00 Å at 90° (2.56 nm²) that is 25 Å high.", "dft": "Plane-wave PAW DFT in our DFT code, with a cutoff of 510 eV (around which the plane waves fade out), the single k-point (0.25, 0.25), Gaussian smearing of 0.02 eV and a dipole correction. Structures were converged on r²SCAN+rVV10's own forces, to 0.03 eV/Å unless a doubt says otherwise, by our optimiser, in which a learned potential only chooses the next point. Each energy is then a single point with a search for lower electronic states, magnetic ones included. The values in HSE06-D3(BJ), rev-vdW-DF2 and RPBE are such single points on r²SCAN+rVV10's structures, and not those methods' own minima or saddles. RPBE has no dispersion term, so can put a state that dispersion binds, as it does a large adsorbed molecule, far too high.", "search": "Where a state's sites or forms were searched, that was done with the potential PET-MAD (PET-MAD-S 1.6, learned from r²SCAN without spin), with D3(BJ) added. DFT relaxed the lowest few, and its lowest is given, passing over any that were seen to have split or swapped atoms. A lower form may exist.", "warnings": "The optimiser's points go through the program's interface for dynamics, which can warn of a trajectory's energy whenever the search jumps to an unrelated structure. A real change of electronic state at a given structure shows against its single point, and is then listed as a doubt."}, "known_errors": ["This sort of energy hasn't been checked against measurements.", "On our structures, mostly of non-metals, VASP's single points repeated 133 of r²SCAN+rVV10's barriers to 0.008 eV on average (1% of their mean size), and 159 reaction energies to 0.012 eV (1%). A finer k-mesh moved such values by under 0.01 eV on average (under 1%), and by 0.17 eV at most.", "Energies are electronic ones, extrapolated to no smearing, with no zero-point, thermal or entropy terms and no spin–orbit coupling. They hold for this slab and coverage, and the slab's size wasn't varied for this case."], "values": [{"quantity": "incorporation energy", "definition": "The change in energy as an adatom of As and one Ge atom of the top layer swap roles, which is negative where that is favoured. Each adatom is in the lowest place that was found near the site, other than those in which it enters the lattice, which can be lower. No path between the two was calculated.", "eV": {"r²SCAN+rVV10": -0.28, "HSE06-D3(BJ)": -0.27, "rev-vdW-DF2": -0.34, "RPBE": -0.36}, "agreement": "The slab's 3 methods with dispersion agree on the sign, and span 0.07 eV, or 25% of r²SCAN+rVV10's value. RPBE, without dispersion, has the same sign as r²SCAN+rVV10."}], "states": {"about": "All of these are r²SCAN+rVV10's, unless a key names another method. An atom's number is its place in the cell, and a bonded neighbour is any atom within about 1.3 times the sum of the covalent radii, which at a saddle can be a mere contact. Bader's charges are left out where their basins were doubtful, and on a slab with covalent bonds between like atoms, where their signs can mislead. Löwdin's are on another scale, and are too positive by the electrons that their orbitals miss, as their mean shows. Atoms' moments are Hirshfeld's. A slab's gap and edges are those of the whole thin slab at its k-points, surface states and underside included, so they aren't the material's own. Those points omit Γ, so they can overstate even the slab's gap, and serve only to compare states. The dipole is the whole cell's, and is positive where its positive end is on top.", "each": [{"state": "As as an adatom", "formula": "Ge₁₁₂AsH₃₂", "forms_relaxed_by_dft": 3, "bonded_neighbours_Å": {"As145": "Ge11 2.45, Ge27 2.49, Ge15 2.49", "Ge11": "As145 2.45, Ge12 2.49, Ge23 2.51, Ge27 2.56"}, "loewdin_charges_e": {"As145": -0.01, "Ge11": 0.11, "mean of all atoms": 0.03}, "moments_muB": {"cell": 1.0, "Ge12": 0.5}, "gap_eV": {"r²SCAN+rVV10": 0.57, "HSE06-D3(BJ)": 0.89}, "band_edges_from_the_vacuum_eV": {"r²SCAN+rVV10": {"highest_filled": -4.99, "lowest_empty": -4.42}, "HSE06-D3(BJ)": {"highest_filled": -5.07, "lowest_empty": -4.18}}, "dipole_e_Å": -0.14, "positions_Å": "Ge11 8.98 8.16 15.24; Ge12 11.46 8.02 15.29; Ge15 9.03 11.88 15.23; Ge23 8.05 6.07 14.20; Ge27 8.04 10.03 13.76; As145 7.71 10.02 16.23"}, {"state": "As in the top layer, and the Ge atom that it displaced as an adatom nearby", "formula": "Ge₁₁₂AsH₃₂", "forms_relaxed_by_dft": 8, "bonded_neighbours_Å": {"Ge145": "Ge12 2.50, Ge16 2.53, Ge28 2.65", "As11": "Ge27 2.49, Ge23 2.49, Ge12 2.51"}, "loewdin_charges_e": {"Ge145": 0.1, "As11": -0.06, "mean of all atoms": 0.03}, "moments_muB": {"cell": 1.0, "Ge145": 0.44, "Ge16": 0.12}, "gap_eV": {"r²SCAN+rVV10": 0.56, "HSE06-D3(BJ)": 0.84}, "band_edges_from_the_vacuum_eV": {"r²SCAN+rVV10": {"highest_filled": -5.13, "lowest_empty": -4.57}, "HSE06-D3(BJ)": {"highest_filled": -5.22, "lowest_empty": -4.38}}, "dipole_e_Å": -0.14, "positions_Å": "As11 8.54 8.01 15.50; Ge12 11.04 8.10 15.25; Ge16 11.05 11.91 15.19; Ge23 8.14 5.98 14.11; Ge27 8.09 10.04 14.14; Ge28 11.89 9.99 13.80; Ge145 12.17 10.00 16.43"}]}, "run_times": ["relaxations with the learned potential PET-MAD and D3(BJ), 2 runs (145 atoms): 234 to 272 s each on 8 vCPUs (AMD EPYC, Intel Xeon).", "a run of our DFT code that needed more memory, 11 runs (145 atoms): 327 to 1,408 s each on 16 vCPUs (AMD EPYC, AMD EPYC 9755).", "r²SCAN+rVV10 relaxation in our DFT code, with the learned potential PET-MAD choosing the steps, 11 runs (145 atoms): 268 to 1,988 s each on 32 vCPUs (AMD EPYC, AMD EPYC 9755, Intel Xeon).", "r²SCAN+rVV10 single point in our DFT code, with a search for lower electronic states, 11 runs (145 atoms): 256 to 1,259 s each on 16 vCPUs (AMD EPYC, AMD EPYC 9755, Intel Xeon).", "rev-vdW-DF2 single point in our DFT code, with a search for lower electronic states, 2 runs (145 atoms): 321 to 431 s each on 16 vCPUs (AMD EPYC, Intel Xeon).", "RPBE single point in our DFT code, with a search for lower electronic states, 2 runs (145 atoms): 444 to 579 s each on 16 vCPUs (AMD EPYC 9755, Intel Xeon Platinum 8488C).", "HSE06-D3(BJ) single point in our DFT code, with a search for lower electronic states (145 atoms): 37 s on one H100.", "HSE06-D3(BJ) single point in our DFT code, with a search for lower electronic states (145 atoms): 932 s on 32 vCPUs (Intel Xeon)."]}